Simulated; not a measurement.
{"material": "P4₂/nmc ZrO₂(101) on 6H SiC(0001)B", "family": "junctions of semiconductors and insulators", "design": {"substrate": "SiC 6H", "film": "ZrO2 P4_2/nmc", "fit": 1}, "method": "One abrupt interface between two stoichiometric slabs in vacuum, at 0 K, with the film strained to the substrate. Indices are on the axes of each space group's standard setting. Each crystal was relaxed beforehand in r²SCAN+rVV10 in VASP. The learned potential PET-MAD ranked its faces and endings, and with D3 chose the arrangement, and but for magnetic metals and some other magnets set the film's thinning and inner displacements and each slab's far face, which DFT holds as they are. r²SCAN+rVV10 in our DFT code (PAW, 480 eV, dipole correction) relaxed up to 6 Å on each side of the interface, and the same atoms of each slab alone, for up to three pairs of endings. The values are those of the pair whose joined cell has the lowest energy in that DFT, once their unlike far faces are allowed for. The joined cells have the same atoms, and what one far face costs more than another is taken from single points of the same method, on slabs as wide as one repeat of the ending, which have those far faces, as the potential relaxed them, under the same top. Band edges are those of the unstrained bulk crystals in HSE06, plus any spin–orbit shift, lined up by the atoms' potentials in each slab's middle, and followed to the interface along any field there. The spin–orbit shifts of ZrO₂ are from r²SCAN in VASP.", "check_against_measurements": {"summary": "The valence offsets were compared with published measurements on 103 pairs, whatever face was measured, and the conduction offsets on 40, many of them derived from measured gaps. They were 0.91 and 0.93 eV off (root mean square). Half of the valence offsets were within 0.38 eV, but 19 missed by over 1 eV, and the worst by 3.9 eV. Sorted afterwards, those with a face that is said to be made neutral by a partly filled plane, or with a warning of a field, did no better than predicting no change, and those with a gap of over 6 eV were about 1.2 eV off. The work and the dipole are unchecked. About a fifth of the library was added after this comparison: most of its magnets, ordered alloys and semimetals, every crystal of over 24 atoms, and those with Pr, Nd or a noble gas.", "properties": {"valence offset": {"bar": "missed, with a mean error in a change of 0.92 eV, against a bar of 0.35 and 1.76 for predicting no change", "least_change_taken_as_resolved": "0.95 eV"}, "conduction offset": {"bar": "missed, with a mean error in a change of 0.70 eV, against a bar of 0.35 and 1.42 for predicting no change", "least_change_taken_as_resolved": "0.95 eV"}}}, "warnings": ["Nothing tests how far the two crystals would react in time, or whether this interface could be grown. Other faces, endings or oxygen contents can give very different values."], "caution": "Some of these results are doubtful; see the notes after them.", "substrate": {"formula": "SiC", "space_group": "P6_3mc (6H)", "lattice_lengths_A": [3.074, 3.074, 15.086], "face": "(0001)B", "cells_in_the_ending": 4, "outer_planes_before_relaxing": "Si, C₄ at 1.9 Å, Si₄ at 2.5 Å", "on_the_relaxed_bare_face": "each element's outermost atom lies at a depth of 0.0 Å for Si and 0.9 Å for C", "hse06_gap_eV": 2.91, "r2scan_rvv10_gap_without_spin_orbit_coupling_eV": 2.36, "spin_orbit_coupling_included": false, "bare_ionisation_energy_eV": null, "bare_electron_affinity_eV": null}, "film": {"formula": "ZrO2", "space_group": "P4_2/nmc", "lattice_lengths_A": [3.596, 3.596, 5.201], "face": "(101)", "cells_in_the_ending": 1, "outer_planes_before_relaxing": "O₂, Zr₂ at 0.9 Å, O₂ at 1.6 Å, O₂ at 3.1 Å", "on_the_relaxed_bare_face": "each element's outermost atom lies at a depth of 0.0 Å for O and 0.9 Å for Zr", "note": "The lattice lengths are the unstrained crystal's, and the bare levels the strained film's.", "hse06_gap_eV": 5.69, "r2scan_rvv10_gap_without_spin_orbit_coupling_eV": 4.58, "spin_orbit_coupling_included": true, "bare_ionisation_energy_eV": 8.41, "bare_electron_affinity_eV": 2.72}, "fit": "3 cells of ZrO₂(101) on 8 of SiC(0001)B, with [10-1] along [11-20], in 65.5 Å² and 270 atoms; the film is strained by −1.3% and −2.8% in the plane and +3.4% along its normal", "values": {"valence_offset_eV": -3.36, "conduction_offset_eV": -0.58, "work_of_separation_J_per_m2": 1.46, "shortest_distance_across_A": 1.63, "interface_dipole_eV": null, "alignment": "staggered (type II), with the lower conduction edge in ZrO₂ and the higher valence edge in SiC"}, "standard_errors": {}, "definitions": {"valence_offset_eV": "The film's valence edge less the substrate's.", "conduction_offset_eV": "The film's conduction edge less the substrate's.", "work_of_separation_J_per_m2": "The energy to part the interface into two relaxed slabs, with the film still strained.", "shortest_distance_across_A": "The shortest distance between an atom of the substrate and one of the film.", "interface_dipole_eV": "How far joining raises the film's levels against the substrate's, from where a common vacuum level puts them."}, "search": ["the learned potential PET-MAD, with D3's dispersion, relaxed 30 placings of 3 pairs of endings, and has a work of separation of 1.60 J/m² for this one", "SiC(0001)B is made neutral by a partly filled outer plane, and ends, before relaxing and in 4 cells of its face, in Si, C₄ at 1.9 Å, Si₄ at 2.5 Å", "ZrO₂ ends, before relaxing and in one cell of its face, in O₂, Zr₂ at 0.9 Å, O₂ at 1.6 Å, O₂ at 3.1 Å"], "other_endings": null, "bonding": "shortest distance across 1.63 Å (O–Si, the film's atom first); contacts within 1.17 times their covalent radii and 0.7 Å of both atoms' shortest: O–Si 3.1 per nm² at 1.63 Å, Zr–C 1.5 per nm² at 2.41 Å, Zr–Si 1.5 per nm² at 3.05 Å", "structure": {"cell_A": [[6.149, 0.0, 0.0], [0.0, 10.65, 0.0], [0.0, 0.0, 57.6]], "symbols": "Si Si Si C C C C Si Si Si Si C C C C Si Si Si Si C C C C Si Si Si Si C C C C Si Si Si Si C C C C Si Si Si Si C C C C Si Si Si Si C C C C Si Si Si Si C C C C Si Si Si Si C C C C Si Si Si Si C C C C Si Si Si Si C C C C Si Si Si Si C C C C Si Si Si Si C C C C Si Si Si Si C C C C Si Si Si Si C C C C Si Si Si Si C C C C Si Si Si Si C C C C Si Si Si Si C C C C Si O O Zr Zr O O O O Zr Zr O O O O Zr Zr O O O O Zr Zr O O O O Zr Zr O O O O Zr Zr O O O O Zr Zr O O O O Zr Zr O O O O Zr Zr O O O O Zr Zr O O O O Zr Zr O O O O Zr Zr O O O O Zr Zr O O O O Zr Zr O O O O Zr Zr O O O O Zr Zr O O O O Zr Zr O O O O Zr Zr O O O O Zr Zr O O O O Zr Zr O O O O Zr Zr O O", "substrate_atoms": 144, "positions_from_the_learned_potential_A": [[3.04, 3.52, 7.18], [1.54, 0.93, 7.18], [0.04, 3.52, 7.18], [1.54, 4.4, 7.47], [3.05, 1.78, 7.46], [4.61, 4.43, 7.43], [0.03, 1.79, 7.47], [1.54, 4.44, 9.35], [3.08, 1.77, 9.35], [4.61, 4.44, 9.44], [6.14, 1.77, 9.35], [6.14, 0.0, 9.98], [4.61, 2.66, 9.98], [3.08, 0.0, 9.98], [1.54, 2.66, 10.0], [0.0, 0.0, 11.89], [4.61, 2.66, 11.89], [3.07, -0.0, 11.89], [1.54, 2.66, 11.89], [1.54, 4.44, 12.52], [3.07, 1.77, 12.52], [4.61, 4.44, 12.52], [-0.0, 1.77, 12.52], [1.54, 4.44, 14.4], [3.07, 1.77, 14.4], [4.61, 4.44, 14.4], [-0.0, 1.77, 14.4], [4.61, 0.89, 15.03], [3.07, 3.55, 15.03], [1.54, 0.89, 15.03], [-0.0, 3.55, 15.03], [4.61, 0.89, 16.92], [3.07, 3.55, 16.92], [1.54, 0.89, 16.92], [-0.0, 3.55, 16.92], [0.0, 0.0, 17.54], [4.61, 2.66, 17.54], [3.07, -0.0, 17.54], [1.54, 2.66, 17.54], [0.0, 0.0, 19.43], [4.61, 2.66, 19.43], [3.07, -0.0, 19.43], [1.54, 2.66, 19.43], [4.61, 0.89, 20.06], [3.07, 3.55, 20.06], [1.54, 0.89, 20.06], [-0.0, 3.55, 20.06], [4.61, 0.89, 21.95], [3.07, 3.55, 21.95], [1.54, 0.89, 21.95], [-0.0, 3.55, 21.95], [1.54, 4.44, 22.57], [3.07, 1.77, 22.57], [4.61, 4.44, 22.57], [-0.0, 1.77, 22.57], [1.54, 4.4, 24.47], [3.06, 1.79, 24.49], [4.61, 4.45, 24.44], [0.01, 1.79, 24.48], [0.0, 0.0, 25.02], [4.61, 2.7, 25.09], [3.06, 10.64, 25.06], [1.54, 2.63, 25.16], [0.07, 10.59, 26.88], [4.62, 2.79, 26.98], [2.97, 10.59, 26.94], [1.55, 2.63, 27.23], [1.54, 4.41, 27.56], [3.2, 1.7, 27.65], [4.61, 4.58, 27.57], [6.05, 1.71, 27.64], [4.64, 0.83, 28.51], [6.11, 8.85, 7.18], [4.61, 6.25, 7.18], [3.11, 8.85, 7.18], [4.61, 9.73, 7.47], [6.13, 7.11, 7.46], [1.54, 9.76, 7.43], [3.1, 7.11, 7.47], [4.61, 9.77, 9.35], [0.01, 7.09, 9.35], [1.54, 9.76, 9.44], [3.07, 7.1, 9.35], [3.07, 5.33, 9.98], [1.54, 7.98, 9.98], [0.0, 5.33, 9.98], [4.61, 7.99, 10.0], [3.07, 5.32, 11.89], [1.54, 7.99, 11.89], [-0.0, 5.32, 11.89], [4.61, 7.99, 11.89], [4.61, 9.76, 12.52], [-0.0, 7.1, 12.52], [1.54, 9.76, 12.52], [3.07, 7.1, 12.52], [4.61, 9.76, 14.4], [-0.0, 7.1, 14.4], [1.54, 9.76, 14.4], [3.07, 7.1, 14.4], [1.54, 6.21, 15.03], [-0.0, 8.87, 15.03], [4.61, 6.21, 15.03], [3.07, 8.87, 15.03], [1.54, 6.21, 16.92], [-0.0, 8.87, 16.92], [4.61, 6.21, 16.92], [3.07, 8.87, 16.92], [3.07, 5.32, 17.54], [1.54, 7.99, 17.54], [-0.0, 5.32, 17.54], [4.61, 7.99, 17.54], [3.07, 5.32, 19.43], [1.54, 7.99, 19.43], [-0.0, 5.32, 19.43], [4.61, 7.99, 19.43], [1.54, 6.21, 20.06], [-0.0, 8.87, 20.06], [4.61, 6.21, 20.06], [3.07, 8.87, 20.06], [1.54, 6.21, 21.95], [-0.0, 8.87, 21.95], [4.61, 6.21, 21.95], [3.07, 8.87, 21.95], [4.61, 9.76, 22.57], [-0.0, 7.1, 22.57], [1.54, 9.76, 22.57], [3.07, 7.1, 22.57], [4.61, 9.78, 24.44], [0.02, 7.11, 24.47], [1.54, 9.73, 24.46], [3.07, 7.1, 24.47], [3.07, 5.32, 25.03], [1.54, 7.97, 25.15], [0.0, 5.33, 25.02], [4.61, 8.02, 25.05], [2.99, 5.27, 26.9], [1.54, 7.95, 27.16], [0.09, 5.27, 26.9], [4.61, 8.1, 26.92], [4.61, 9.86, 27.55], [6.06, 7.07, 27.6], [1.49, 9.72, 27.62], [3.18, 7.04, 27.6], [4.62, 6.22, 28.5], [4.77, 1.75, 50.42], [1.44, 10.63, 50.23], [3.61, 10.63, 49.49], [0.49, 1.75, 49.53], [2.75, 1.75, 48.85], [5.48, 10.62, 48.63], [0.67, 1.75, 47.43], [3.37, 10.63, 47.19], [5.58, 10.63, 46.56], [2.53, 1.75, 46.51], [4.74, 1.75, 45.92], [1.29, 10.63, 45.63], [2.67, 1.75, 44.41], [5.32, 10.63, 44.11], [1.39, 10.63, 43.56], [4.52, 1.75, 43.43], [0.58, 1.75, 42.89], [3.24, 10.63, 42.58], [4.66, 1.75, 41.35], [1.16, 10.63, 41.05], [3.38, 10.63, 40.5], [0.36, 1.75, 40.37], [2.57, 1.75, 39.83], [5.23, 10.63, 39.52], [0.5, 1.75, 38.29], [3.15, 10.63, 37.99], [5.37, 10.63, 37.44], [2.35, 1.75, 37.31], [4.56, 1.75, 36.77], [1.07, 10.63, 36.46], [2.45, 1.74, 35.18], [5.05, 10.61, 34.84], [1.15, 10.54, 34.45], [4.32, 1.77, 34.32], [0.43, 1.65, 33.56], [2.87, 10.4, 33.25], [4.35, 1.59, 32.28], [0.81, 10.5, 31.44], [3.02, 10.62, 31.27], [0.07, 1.83, 31.39], [2.21, 1.83, 30.71], [4.8, 0.49, 30.11], [4.77, 5.3, 50.42], [1.44, 3.53, 50.23], [3.61, 3.53, 49.49], [0.49, 5.3, 49.53], [2.75, 5.3, 48.85], [5.48, 3.52, 48.63], [0.67, 5.3, 47.43], [3.37, 3.53, 47.19], [5.58, 3.53, 46.56], [2.53, 5.3, 46.51], [4.74, 5.3, 45.92], [1.29, 3.53, 45.63], [2.67, 5.3, 44.41], [5.32, 3.53, 44.11], [1.39, 3.53, 43.56], [4.52, 5.3, 43.43], [0.58, 5.3, 42.89], [3.24, 3.53, 42.58], [4.66, 5.3, 41.35], [1.16, 3.53, 41.05], [3.38, 3.53, 40.5], [0.36, 5.3, 40.37], [2.57, 5.3, 39.83], [5.23, 3.53, 39.52], [0.5, 5.3, 38.29], [3.15, 3.53, 37.99], [5.37, 3.53, 37.44], [2.35, 5.3, 37.31], [4.56, 5.3, 36.77], [1.07, 3.53, 36.46], [2.45, 5.32, 35.18], [5.25, 3.53, 34.84], [1.24, 3.53, 34.36], [4.31, 5.29, 34.31], [0.44, 5.42, 33.55], [3.12, 3.52, 33.44], [4.35, 5.44, 32.27], [0.96, 3.53, 32.12], [3.17, 3.53, 31.38], [0.08, 5.23, 31.38], [2.21, 5.22, 30.72], [5.1, 3.51, 30.6], [4.77, 8.85, 50.42], [1.44, 7.08, 50.23], [3.61, 7.08, 49.49], [0.49, 8.85, 49.53], [2.75, 8.85, 48.85], [5.48, 7.07, 48.63], [0.67, 8.85, 47.43], [3.37, 7.08, 47.19], [5.58, 7.08, 46.56], [2.53, 8.85, 46.51], [4.74, 8.85, 45.92], [1.29, 7.08, 45.63], [2.67, 8.85, 44.41], [5.32, 7.08, 44.11], [1.39, 7.08, 43.56], [4.52, 8.85, 43.43], [0.58, 8.85, 42.89], [3.24, 7.08, 42.58], [4.66, 8.85, 41.35], [1.16, 7.08, 41.05], [3.38, 7.08, 40.5], [0.36, 8.85, 40.37], [2.57, 8.85, 39.83], [5.23, 7.08, 39.52], [0.5, 8.85, 38.29], [3.15, 7.08, 37.99], [5.37, 7.08, 37.44], [2.35, 8.85, 37.31], [4.56, 8.85, 36.77], [1.07, 7.08, 36.46], [2.47, 8.85, 35.21], [5.06, 7.09, 34.84], [1.15, 7.16, 34.45], [4.3, 8.85, 33.95], [0.3, 8.85, 33.71], [2.87, 7.3, 33.24], [4.55, 8.86, 31.76], [0.79, 7.21, 31.38], [3.01, 7.08, 31.24], [0.21, 8.9, 30.44], [2.35, 8.85, 30.39], [4.76, 6.5, 30.1]], "relaxed_positions_A": [[3.04, 3.52, 7.18], [1.54, 0.93, 7.18], [0.04, 3.52, 7.18], [1.54, 4.4, 7.47], [3.05, 1.78, 7.46], [4.61, 4.43, 7.43], [0.03, 1.79, 7.47], [1.54, 4.44, 9.35], [3.08, 1.77, 9.35], [4.61, 4.44, 9.44], [6.14, 1.77, 9.35], [6.14, 0.0, 9.98], [4.61, 2.66, 9.98], [3.08, 0.0, 9.98], [1.54, 2.66, 10.0], [0.0, 0.0, 11.89], [4.61, 2.66, 11.89], [3.07, 0.0, 11.89], [1.54, 2.66, 11.89], [1.54, 4.44, 12.52], [3.07, 1.77, 12.52], [4.61, 4.44, 12.52], [0.0, 1.77, 12.52], [1.54, 4.44, 14.4], [3.07, 1.77, 14.4], [4.61, 4.44, 14.4], [0.0, 1.77, 14.4], [4.61, 0.89, 15.03], [3.07, 3.55, 15.03], [1.54, 0.89, 15.03], [0.0, 3.55, 15.03], [4.61, 0.89, 16.92], [3.07, 3.55, 16.92], [1.54, 0.89, 16.92], [0.0, 3.55, 16.92], [0.0, 0.0, 17.54], [4.61, 2.66, 17.54], [3.07, 0.0, 17.54], [1.54, 2.66, 17.54], [0.0, 0.0, 19.43], [4.61, 2.66, 19.43], [3.07, 0.0, 19.43], [1.54, 2.66, 19.43], [4.61, 0.89, 20.06], [3.07, 3.55, 20.06], [1.54, 0.89, 20.06], [0.0, 3.55, 20.06], [4.61, 0.89, 21.95], [3.07, 3.55, 21.95], [1.54, 0.89, 21.95], [0.0, 3.55, 21.95], [1.54, 4.44, 22.57], [3.07, 1.77, 22.57], [4.61, 4.44, 22.57], [0.0, 1.77, 22.57], [1.54, 4.41, 24.47], [3.06, 1.78, 24.49], [4.61, 4.45, 24.44], [0.02, 1.79, 24.47], [0.01, -0.0, 25.03], [4.62, 2.69, 25.09], [3.06, 10.63, 25.07], [1.54, 2.63, 25.18], [0.06, 10.61, 26.88], [4.62, 2.78, 26.98], [2.99, 10.6, 26.95], [1.54, 2.65, 27.2], [1.54, 4.43, 27.6], [3.18, 1.71, 27.66], [4.61, 4.57, 27.58], [6.06, 1.71, 27.66], [4.62, 0.86, 28.54], [6.11, 8.85, 7.18], [4.61, 6.25, 7.18], [3.11, 8.85, 7.18], [4.61, 9.73, 7.47], [6.13, 7.11, 7.46], [1.54, 9.76, 7.43], [3.1, 7.11, 7.47], [4.61, 9.77, 9.35], [0.01, 7.09, 9.35], [1.54, 9.76, 9.44], [3.07, 7.1, 9.35], [3.07, 5.33, 9.98], [1.54, 7.98, 9.98], [0.0, 5.33, 9.98], [4.61, 7.99, 10.0], [3.07, 5.32, 11.89], [1.54, 7.99, 11.89], [0.0, 5.32, 11.89], [4.61, 7.99, 11.89], [4.61, 9.76, 12.52], [0.0, 7.1, 12.52], [1.54, 9.76, 12.52], [3.07, 7.1, 12.52], [4.61, 9.76, 14.4], [0.0, 7.1, 14.4], [1.54, 9.76, 14.4], [3.07, 7.1, 14.4], [1.54, 6.21, 15.03], [0.0, 8.87, 15.03], [4.61, 6.21, 15.03], [3.07, 8.87, 15.03], [1.54, 6.21, 16.92], [0.0, 8.87, 16.92], [4.61, 6.21, 16.92], [3.07, 8.87, 16.92], [3.07, 5.32, 17.54], [1.54, 7.99, 17.54], [0.0, 5.32, 17.54], [4.61, 7.99, 17.54], [3.07, 5.32, 19.43], [1.54, 7.99, 19.43], [0.0, 5.32, 19.43], [4.61, 7.99, 19.43], [1.54, 6.21, 20.06], [0.0, 8.87, 20.06], [4.61, 6.21, 20.06], [3.07, 8.87, 20.06], [1.54, 6.21, 21.95], [0.0, 8.87, 21.95], [4.61, 6.21, 21.95], [3.07, 8.87, 21.95], [4.61, 9.76, 22.57], [0.0, 7.1, 22.57], [1.54, 9.76, 22.57], [3.07, 7.1, 22.57], [4.61, 9.77, 24.44], [0.01, 7.1, 24.46], [1.54, 9.74, 24.45], [3.07, 7.09, 24.46], [3.07, 5.32, 25.03], [1.54, 7.96, 25.14], [0.01, 5.33, 25.05], [4.62, 8.01, 25.07], [2.99, 5.26, 26.9], [1.56, 7.93, 27.07], [0.1, 5.27, 26.92], [4.61, 8.1, 26.94], [4.63, 9.86, 27.6], [6.07, 7.1, 27.67], [1.48, 9.71, 27.66], [3.17, 7.04, 27.61], [4.6, 6.2, 28.5], [4.71, 1.76, 50.5], [1.37, 10.64, 50.31], [3.54, 10.65, 49.57], [0.43, 1.76, 49.61], [2.69, 1.77, 48.93], [5.41, 10.64, 48.7], [0.6, 1.77, 47.51], [3.31, 10.64, 47.27], [5.52, 10.64, 46.64], [2.46, 1.77, 46.59], [4.68, 1.77, 46.0], [1.23, 10.64, 45.71], [2.61, 1.77, 44.49], [5.25, 10.64, 44.19], [1.33, 10.64, 43.64], [4.45, 1.77, 43.5], [0.52, 1.76, 42.97], [3.17, 10.65, 42.66], [4.6, 1.77, 41.43], [1.09, 10.64, 41.13], [3.32, 10.64, 40.58], [0.29, 1.77, 40.45], [2.51, 1.76, 39.91], [5.16, 10.65, 39.6], [0.44, 1.77, 38.37], [3.08, 10.64, 38.07], [5.31, 10.64, 37.52], [2.28, 1.77, 37.39], [4.5, 1.76, 36.85], [1.0, 10.65, 36.54], [2.4, 1.79, 35.29], [5.01, 10.63, 34.95], [1.09, 10.56, 34.51], [4.24, 1.76, 34.33], [0.41, 1.62, 33.59], [2.82, 10.58, 33.39], [4.37, 1.63, 32.32], [0.91, 10.45, 31.16], [3.08, 10.64, 31.35], [0.1, 1.83, 31.36], [2.22, 1.88, 30.82], [4.74, 0.58, 30.14], [4.71, 5.31, 50.5], [1.37, 3.54, 50.31], [3.54, 3.55, 49.57], [0.43, 5.31, 49.61], [2.69, 5.32, 48.93], [5.41, 3.54, 48.7], [0.6, 5.32, 47.51], [3.31, 3.54, 47.27], [5.52, 3.54, 46.64], [2.46, 5.32, 46.59], [4.68, 5.32, 46.0], [1.23, 3.54, 45.71], [2.61, 5.32, 44.49], [5.25, 3.54, 44.19], [1.33, 3.54, 43.64], [4.45, 5.32, 43.5], [0.52, 5.31, 42.97], [3.17, 3.55, 42.66], [4.6, 5.32, 41.43], [1.09, 3.54, 41.13], [3.32, 3.54, 40.58], [0.29, 5.32, 40.45], [2.51, 5.31, 39.91], [5.16, 3.55, 39.6], [0.44, 5.32, 38.37], [3.08, 3.54, 38.07], [5.31, 3.54, 37.52], [2.28, 5.32, 37.39], [4.5, 5.31, 36.85], [1.0, 3.55, 36.54], [2.4, 5.3, 35.28], [5.19, 3.54, 34.88], [1.18, 3.55, 34.36], [4.24, 5.32, 34.32], [0.42, 5.47, 33.59], [3.07, 3.54, 33.47], [4.39, 5.45, 32.31], [0.88, 3.55, 32.18], [3.22, 3.54, 31.4], [0.11, 5.29, 31.35], [2.23, 5.21, 30.85], [5.13, 3.52, 30.6], [4.71, 8.86, 50.5], [1.37, 7.09, 50.31], [3.54, 7.1, 49.57], [0.43, 8.86, 49.61], [2.69, 8.87, 48.93], [5.41, 7.09, 48.7], [0.6, 8.87, 47.51], [3.31, 7.09, 47.27], [5.52, 7.09, 46.64], [2.46, 8.87, 46.59], [4.68, 8.87, 46.0], [1.23, 7.09, 45.71], [2.61, 8.87, 44.49], [5.25, 7.09, 44.19], [1.33, 7.09, 43.64], [4.45, 8.87, 43.5], [0.52, 8.86, 42.97], [3.17, 7.1, 42.66], [4.6, 8.87, 41.43], [1.09, 7.09, 41.13], [3.32, 7.09, 40.58], [0.29, 8.87, 40.45], [2.51, 8.86, 39.91], [5.16, 7.1, 39.6], [0.44, 8.87, 38.37], [3.08, 7.09, 38.07], [5.31, 7.09, 37.52], [2.28, 8.87, 37.39], [4.5, 8.86, 36.85], [1.0, 7.1, 36.54], [2.41, 8.87, 35.3], [5.01, 7.1, 34.95], [1.1, 7.18, 34.51], [4.23, 8.86, 34.06], [0.26, 8.87, 33.76], [2.82, 7.16, 33.36], [4.26, 8.87, 32.06], [0.92, 7.29, 31.08], [3.06, 7.1, 31.3], [0.73, 8.95, 29.82], [2.68, 8.9, 30.18], [4.71, 6.42, 30.12]], "largest_force_eV_per_A": 0.057}, "notes_on_the_results": {"warnings": ["Alone, the slab of SiC carries a field.", "Alone, the slab of SiC has states deep in its gap, as a face that isn't fully reconstructed does. Its bare levels, the dipole and the work may therefore be far from a real surface's, and so may the line-up where the crystals hardly bond.", "The joined cell has rearranged, moving an atom of Si in SiC by 2.0 Å and an atom of Zr in ZrO₂ by 1.6 Å, and another search could end elsewhere.", "The crystals have begun to react or mix, and the values include that. These atoms have lost at least half of their shortest bonds to their own crystal, and are bonded to the other: 1 Zr of ZrO₂ (from O to C).", "Alone, the slab of SiC has rearranged, moving an atom of Si by 2.1 Å, much as in the joined cell. Its bare levels are that slab's, and the work is measured against it.", "The comparison with measurements ranked the pairs of endings by their works of separation less the learned potential's costs of cutting their faces, and wasn't repeated with this ranking."], "why_null": "Values of bare_ionisation_energy_eV, bare_electron_affinity_eV, interface_dipole_eV and other_endings that aren't known to be sound are left out."}, "run_times": ["structure search with the learned potential PET-MAD and D3 (270 atoms): 1,716 s on 16 vCPUs (AMD EPYC).", "r²SCAN+rVV10 potentials and edges of a bulk crystal in our DFT code, 2 runs (6 to 12 atoms): 4 to 10 s each on 16 vCPUs (AMD EPYC).", "HSE06 band edges of a bulk crystal in our DFT code, 2 runs (6 to 12 atoms): 6 to 13 s each on 16 vCPUs (AMD EPYC, Intel Xeon).", "r²SCAN+rVV10 relaxation of a slab in our DFT code, 7 runs (126 to 270 atoms): 153 to 1,938 s each on 16 vCPUs (AMD EPYC).", "r²SCAN+rVV10 single point of a slab in our DFT code, 7 runs (126 to 270 atoms): 39 to 330 s each on 16 vCPUs (AMD EPYC).", "r²SCAN+rVV10 single points of two or three slabs that differ in their far faces, for the ranking, in our DFT code, 2 runs (72 to 120 atoms): 95 to 205 s each on 16 vCPUs (Intel Xeon).", "HSE06 band edges of SiC, at listed points and over the zone, in our DFT code (12 atoms): 10 s on 16 vCPUs (AMD EPYC).", "HSE06 band edges of ZrO₂, at listed points and over the zone, in our DFT code (6 atoms): 6 s on 16 vCPUs (Intel Xeon)."]}